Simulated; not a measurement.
{"series": "Selective deposition: each precursor on a layer of CF₃COOH [trifluoroacetic acid] on bare Mo(110)", "what_changes": "the precursor", "about": "These values are gathered from the members' own records, and the series may have further members that aren't given here. A pair of members is compared in the methods that have both. The methods disagree on it if two put it in opposite orders, each by more than any stated margin, and it's otherwise too close to tell if one is within that margin. Signs are counted likewise. A percentage is null where the mean size is within the margin. Agreement between methods doesn't show that they're right.", "quantities": [{"quantity": "the whole precursor's adsorption energy on the full layer, in eV", "methods_and_checks": ["Plane-wave PAW DFT on slabs in the DFT code. Learned potentials proposed the structures, r²SCAN+rVV10 converged them, and any other method is a single point on those. Energies have no zero-point terms. Each member has the fastest of its searched reactions, by transition-state theory at 250 °C and 10 Pa, so the sort can change along the series. A product can fall back until its by-product leaves, or until a further step uses it up, which is assumed to take a second. An H atom that splits off an arriving molecule on a metal is assumed not to return. The layer is one packing in a small periodic cell, on an ideal slab, and a missing molecule repeats in every cell. A real layer has a range of gaps, and boundaries and dirt, and can spread aside to make room. A co-reactant can also change it, as by hydrolysing a silane's remaining ligands. So these numbers don't say whether a real film grows. No barrier in a layer has been checked against a measurement. Forty cases on layers were searched again, from another seed and with twice the effort. In r²SCAN+rVV10, 76 bound states moved by 0.06 eV on average (5% of the binding), and three were lower by 0.2 to 0.9 eV. 126 reactions' tops moved by 0.15 eV (13% of their mean distance from the gas's level): 12 were lower by 0.2 to 1.3 eV, and 14 higher by 0.2 to 1.0. So the fastest rate at 250 °C moved over a hundredfold on 17 of 75 faces. Both searches share their potentials and their rules for sites, and can miss the same path. These are calculated steps on ideal slabs, and no forecast of whether or where a film grows, even where the methods agree. A rule that we built on such steps called 22 of 50 published cases of selective deposition rightly (44%), where always saying “no selectivity” gets 25."], "members": [{"member": "MoCl₅ [molybdenum pentachloride]", "r²SCAN+rVV10": -0.72, "rev-vdW-DF2": -0.56, "optB88-vdW": -0.83}, {"member": "MoO₂Cl₂ [dichlorodioxomolybdenum]", "r²SCAN+rVV10": -1.93, "rev-vdW-DF2": -1.44, "optB88-vdW": -1.61}]}, {"quantity": "the energy of the fastest reaction's top on the full layer, from the reactants, in eV", "methods_and_checks": ["Plane-wave PAW DFT on slabs in the DFT code. Learned potentials proposed the structures, r²SCAN+rVV10 converged them, and any other method is a single point on those. Energies have no zero-point terms. Each member has the fastest of its searched reactions, by transition-state theory at 250 °C and 10 Pa, so the sort can change along the series. A product can fall back until its by-product leaves, or until a further step uses it up, which is assumed to take a second. An H atom that splits off an arriving molecule on a metal is assumed not to return. The layer is one packing in a small periodic cell, on an ideal slab, and a missing molecule repeats in every cell. A real layer has a range of gaps, and boundaries and dirt, and can spread aside to make room. A co-reactant can also change it, as by hydrolysing a silane's remaining ligands. So these numbers don't say whether a real film grows. No barrier in a layer has been checked against a measurement. Forty cases on layers were searched again, from another seed and with twice the effort. In r²SCAN+rVV10, 76 bound states moved by 0.06 eV on average (5% of the binding), and three were lower by 0.2 to 0.9 eV. 126 reactions' tops moved by 0.15 eV (13% of their mean distance from the gas's level): 12 were lower by 0.2 to 1.3 eV, and 14 higher by 0.2 to 1.0. So the fastest rate at 250 °C moved over a hundredfold on 17 of 75 faces. Both searches share their potentials and their rules for sites, and can miss the same path. These are calculated steps on ideal slabs, and no forecast of whether or where a film grows, even where the methods agree. A rule that we built on such steps called 22 of 50 published cases of selective deposition rightly (44%), where always saying “no selectivity” gets 25."], "members": [{"member": "MoCl₅ [molybdenum pentachloride]", "note": "[O]* + MoCl₅ → Cl* + [O]MoCl₄, where the inhibitor's group is in square brackets.", "r²SCAN+rVV10": -0.03, "rev-vdW-DF2": 0.01, "optB88-vdW": -0.24}, {"member": "MoO₂Cl₂ [dichlorodioxomolybdenum]", "note": "MoO₂Cl₂ → MoOCl₂* + O*. The single point of the reaction's top lies 0.16 eV below the run that made its structure, so the two are probably in different electronic states.", "r²SCAN+rVV10": -1.57, "rev-vdW-DF2": -1.11, "optB88-vdW": -1.3}]}, {"quantity": "the whole precursor's adsorption energy on the layer with one molecule missing, in eV", "methods_and_checks": ["Plane-wave PAW DFT on slabs in the DFT code. Learned potentials proposed the structures, r²SCAN+rVV10 converged them, and any other method is a single point on those. Energies have no zero-point terms. Each member has the fastest of its searched reactions, by transition-state theory at 250 °C and 10 Pa, so the sort can change along the series. A product can fall back until its by-product leaves, or until a further step uses it up, which is assumed to take a second. An H atom that splits off an arriving molecule on a metal is assumed not to return. The layer is one packing in a small periodic cell, on an ideal slab, and a missing molecule repeats in every cell. A real layer has a range of gaps, and boundaries and dirt, and can spread aside to make room. A co-reactant can also change it, as by hydrolysing a silane's remaining ligands. So these numbers don't say whether a real film grows. No barrier in a layer has been checked against a measurement. Forty cases on layers were searched again, from another seed and with twice the effort. In r²SCAN+rVV10, 76 bound states moved by 0.06 eV on average (5% of the binding), and three were lower by 0.2 to 0.9 eV. 126 reactions' tops moved by 0.15 eV (13% of their mean distance from the gas's level): 12 were lower by 0.2 to 1.3 eV, and 14 higher by 0.2 to 1.0. So the fastest rate at 250 °C moved over a hundredfold on 17 of 75 faces. Both searches share their potentials and their rules for sites, and can miss the same path. These are calculated steps on ideal slabs, and no forecast of whether or where a film grows, even where the methods agree. A rule that we built on such steps called 22 of 50 published cases of selective deposition rightly (44%), where always saying “no selectivity” gets 25."], "members": [{"member": "MoCl₅ [molybdenum pentachloride]", "r²SCAN+rVV10": -2.51, "rev-vdW-DF2": -1.78, "optB88-vdW": -1.78}, {"member": "MoO₂Cl₂ [dichlorodioxomolybdenum]", "r²SCAN+rVV10": -2.31, "rev-vdW-DF2": -1.87, "optB88-vdW": -1.96}]}]}